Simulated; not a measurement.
{"material": "Pm-3m Fe₄N(111) on P6₃/mmc MoS₂(0001)", "family": "metals on semiconductors and insulators", "design": {"substrate": "MoS2", "film": "Fe4N", "fit": 1}, "method": "One abrupt interface between two stoichiometric slabs in vacuum, at 0 K, with the film strained to the substrate. Indices are on the axes of each space group's standard setting. Each crystal was relaxed beforehand in r²SCAN+rVV10 in VASP. The learned potential PET-MAD ranked its faces and endings, and with D3 chose the arrangement, and but for magnetic metals and some other magnets set the film's thinning and inner displacements and each slab's far face, which DFT holds as they are. r²SCAN+rVV10 in our DFT code (PAW, 480 eV, dipole correction) relaxed up to 6 Å on each side of the interface, and the same atoms of each slab alone, for up to three pairs of endings. The values are those of the pair with the highest work of separation less the cost of its two cuts, which is the potential's less what the bare slabs gain in DFT. Band edges are those of the unstrained bulk crystals in HSE06, plus any spin–orbit shift from r²SCAN in VASP, lined up by the atoms' potentials in each slab's middle, and followed to the interface along any field there.", "check_against_measurements": {"summary": "The barriers were compared with published measurements on 249 pairs, whatever face was measured and with a pair's two barriers related by its measured gap, and were 0.45 eV off for electrons and 0.53 for holes (root mean square), with the largest misses on wide gaps. Their differences between two substrates under one metal beat predicting none, though for electrons only narrowly without the gaps of over 5 eV, but those between two metals on one substrate didn't: they were 0.44 eV off against 0.38, though 70% of those measured at 0.2 eV or more had the right sign. The works were compared with those of 62 pairs, mostly from liquid drops on ceramics or glass and then raised by 28% (the median by which the solid metals' calculated surface energies exceed their liquids' measured surface tensions), and were 0.76 J/m² too high on average, most of all on nitrides, SiC and diamond, and their differences were worse than predicting none (1.04 against 0.54 J/m²). The dipole is unchecked. Where two metals' barriers were calculated to differ by 0.65 eV or more, the measured difference was typically a third of that, so a ranking of metals is the calculation's, and may not hold in real contacts. The 25 electron barriers that were calculated at 0.6 eV or less, with 1.5 eV or more for holes, were 0.5 eV too low on average. About a fifth of the library was added after this comparison: most of its magnets, ordered alloys and semimetals, every crystal of over 24 atoms, and those with Pr, Nd or a noble gas. Eleven electron barriers with those metals, seven of them Cr's, were then 0.77 eV off, or 0.43 without Cr on BN, which was 2.2 eV too low. Three more were stopped unfinished.", "properties": {"electron barrier": {"bar": "missed, with an error in a change of substrate of 0.63 eV, against a bar of 0.40 and 1.31 for predicting no change", "least_change_taken_as_resolved": "0.65 eV"}, "hole barrier": {"bar": "missed, with an error in a change of substrate of 0.80 eV, against a bar of 0.40 and 1.71 for predicting no change", "least_change_taken_as_resolved": "0.8 eV"}}, "failed": {"a barrier's change between two metals on one substrate": "an error of 0.44 eV, against a bar of 0.40 and 0.38 for predicting no change", "work of separation": "an error in a change of 1.04 J/m², against a bar of 0.45 and 0.54 for predicting no change"}}, "known_limit": "Against measurements of liquid metals on crystals with a gap, this method's works of separation did worse than predicting no change. They are those of ideal, clean faces, and can be many times the measured ones, above all on diamond, SiC and nitrides.", "warnings": ["r²SCAN often makes a magnetic metal's moments too large, as it may Fe₄N's.", "Nothing tests whether the two crystals would react, or whether this interface could be grown. Other faces, endings or oxygen contents can give very different values."], "substrate": {"formula": "MoS2", "space_group": "P6_3/mmc", "lattice_lengths_A": [3.175, 3.175, 12.402], "face": "(0001)", "cells_in_the_ending": 1, "outer_planes_before_relaxing": "S, Mo at 1.6 Å", "hse06_gap_eV": 1.45, "r2scan_rvv10_gap_without_spin_orbit_coupling_eV": 1.01, "spin_orbit_coupling_included": true, "bare_ionisation_energy_eV": 5.73, "bare_electron_affinity_eV": 4.29}, "film": {"formula": "Fe4N", "space_group": "Pm-3m", "lattice_lengths_A": [3.789, 3.789, 3.789], "face": "(111)", "cells_in_the_ending": 1, "outer_planes_before_relaxing": "Fe₄, N at 1.1 Å, Fe₄ at 2.2 Å", "note": "The lattice lengths are the unstrained crystal's, and the bare levels the strained film's.", "bare_work_function_eV": 4.62}, "fit": "1 cell of Fe₄N(111) on 3 of MoS₂(0001), with [1-10] along [1-100], in 26.2 Å² and 66 atoms; the film is strained by +2.6% and +2.6% in the plane and −2.9% along its normal", "values": {"electron_barrier_eV": 0.64, "hole_barrier_eV": 0.81, "work_of_separation_J_per_m2": 1.35, "shortest_distance_across_A": 2.3, "interface_dipole_eV": -0.3}, "standard_errors": {}, "definitions": {"electron_barrier_eV": "The substrate's conduction edge less the Fermi level.", "hole_barrier_eV": "The Fermi level less the substrate's valence edge.", "work_of_separation_J_per_m2": "The energy to part the interface into two relaxed slabs, with the film still strained.", "shortest_distance_across_A": "The shortest distance between an atom of the substrate and one of the film.", "interface_dipole_eV": "How far joining raises the film's levels against the substrate's, from where a common vacuum level puts them."}, "search": ["the learned potential PET-MAD, with D3's dispersion, relaxed 32 placings of 2 pairs of endings, and has a work of separation of 2.75 J/m² for this one", "MoS₂ ends, before relaxing and in one cell of its face, in S, Mo at 1.6 Å", "Fe₄N ends, before relaxing and in one cell of its face, in Fe₄, N at 1.1 Å, Fe₄ at 2.2 Å", "the potential has no spin, and was given Cr in place of Fe", "in the search, magnetic Fe₄N kept its bulk's structure throughout"], "other_endings": [], "bonding": "shortest distance across 2.30 Å (Fe–S, the film's atom first); contacts within 1.17 times their covalent radii and 0.7 Å of both atoms' shortest: Fe–S 22.9 per nm² at 2.30–2.68 Å", "magnetism": ["bulk Fe₄N is ferromagnetic, with 2.7 to 3.1 µB on Fe and 10.9 µB for each formula unit, which came lowest from 6 collinear starts in VASP's r²SCAN before it was relaxed, by 132 meV for each magnetic atom; longer and non-collinear orders weren't tried, and the real crystal's may differ", "in our DFT code's spheres, which differ from VASP's, its magnetic atoms nearest the interface have 2.6 to 3.1 µB on Fe, against 2.8 to 3.1 µB on Fe at the bare face; inside the slab they have 2.5 to 3.1 µB on Fe", "with spins started as in the bulk, the joined cell has 66.8 µB, and its parts 67.3"], "moments_of_the_structures_atoms_bohr_magnetons": [0.0, 0.0, -0.0, 0.0, 0.0, 0.0, 0.0, 0.0, 0.0, 0.01, -0.06, 0.01, 0.0, -0.0, -0.0, 0.0, 0.0, 0.0, -0.0, 0.0, 0.0, -0.0, 0.03, 0.02, 0.0, 0.0, -0.0, 0.0, 0.0, 0.0, 0.0, 0.0, 0.0, -0.0, -0.02, 0.03, 0.14, 3.22, 2.67, 2.67, 2.67, 0.1, 3.11, 2.57, 2.57, 2.56, 0.07, 3.11, 2.53, 2.53, 2.53, 0.07, 3.1, 2.47, 2.47, 2.47, 0.06, 3.05, 2.47, 2.49, 2.54, 0.06, 3.08, 2.72, 2.67, 2.6], "structure": {"cell_A": [[0.0, 5.499, 0.0], [-4.762, -2.749, 0.0], [0.0, 0.0, 50.4]], "symbols": "S Mo S S Mo S S Mo S S Mo S S Mo S S Mo S S Mo S S Mo S S Mo S S Mo S S Mo S S Mo S N Fe Fe Fe Fe N Fe Fe Fe Fe N Fe Fe Fe Fe N Fe Fe Fe Fe N Fe Fe Fe Fe N Fe Fe Fe Fe", "substrate_atoms": 36, "positions_from_the_learned_potential_A": [[-1.59, 0.92, 7.54], [-3.18, 1.83, 9.1], [-1.59, 0.92, 10.65], [-3.17, 1.83, 13.7], [-1.59, 0.92, 15.26], [-3.17, 1.83, 16.82], [-1.59, 0.92, 19.91], [-3.17, 1.83, 21.46], [-1.59, 0.92, 23.02], [-3.17, 1.82, 26.11], [-1.5, 0.85, 27.6], [-3.16, 1.83, 29.01], [-3.18, -1.83, 7.54], [-0.0, 1.83, 9.1], [-3.18, -1.83, 10.65], [-0.0, 1.83, 13.7], [-3.17, -1.83, 15.26], [-0.0, 1.83, 16.82], [-3.17, -1.83, 19.91], [-0.0, 1.83, 21.46], [-3.17, -1.83, 23.02], [-4.76, -0.92, 26.04], [-3.17, -1.74, 27.6], [-0.01, 1.83, 29.41], [-0.0, 3.67, 7.54], [-1.59, -0.92, 9.1], [-0.0, 3.67, 10.65], [-1.59, 4.58, 13.7], [-0.0, 3.67, 15.26], [-1.59, 4.58, 16.82], [-0.0, 3.67, 19.91], [-1.59, 4.58, 21.46], [-0.0, 3.67, 23.02], [-1.58, 4.57, 26.04], [-0.08, 3.61, 27.6], [-1.6, 4.57, 29.39], [-1.6, 1.82, 42.86], [-0.02, 4.57, 41.79], [-2.4, 3.19, 41.79], [-2.4, 0.44, 41.79], [-0.02, 1.82, 41.79], [-3.19, -0.93, 40.73], [-1.6, 1.82, 39.67], [-3.98, 0.44, 39.67], [-3.98, 3.19, 39.67], [-1.6, 4.57, 39.67], [-0.02, 4.57, 38.61], [-3.19, -0.93, 37.54], [-0.81, 0.44, 37.54], [-0.81, 3.19, 37.54], [-3.19, 1.82, 37.54], [-1.6, 1.82, 36.48], [-0.02, 4.57, 35.42], [-2.4, 3.19, 35.42], [-2.4, 0.44, 35.42], [-0.02, 1.82, 35.42], [-3.19, -0.93, 34.36], [-1.6, 1.82, 33.29], [-3.98, 0.44, 33.29], [-3.98, 3.19, 33.29], [-1.6, 4.57, 33.29], [-0.02, 4.57, 32.23], [-3.19, -0.93, 31.17], [-0.81, 0.44, 31.17], [-0.81, 3.19, 31.17], [-3.19, 1.82, 31.17]], "relaxed_positions_A": [[-1.59, 0.92, 7.54], [-3.18, 1.83, 9.1], [-1.59, 0.92, 10.65], [-3.17, 1.83, 13.7], [-1.59, 0.92, 15.26], [-3.17, 1.83, 16.82], [-1.59, 0.92, 19.91], [-3.17, 1.83, 21.46], [-1.59, 0.92, 23.02], [-3.14, 1.85, 26.11], [-1.56, 0.94, 27.66], [-3.11, 1.84, 29.22], [-3.18, -1.83, 7.54], [-0.0, 1.83, 9.1], [-3.18, -1.83, 10.65], [0.0, 1.83, 13.7], [-3.17, -1.83, 15.26], [0.0, 1.83, 16.82], [-3.17, -1.83, 19.91], [0.0, 1.83, 21.46], [-3.17, -1.83, 23.02], [-4.71, -0.9, 26.14], [-3.13, -1.84, 27.67], [0.03, 1.84, 29.34], [-0.0, 3.67, 7.54], [-1.59, -0.92, 9.1], [-0.0, 3.67, 10.65], [-1.59, 4.58, 13.7], [0.0, 3.67, 15.26], [-1.59, 4.58, 16.82], [0.0, 3.67, 19.91], [-1.59, 4.58, 21.46], [0.0, 3.67, 23.02], [-1.54, 4.58, 26.13], [0.06, 3.68, 27.68], [-1.55, 4.61, 29.3], [-1.63, 1.82, 42.88], [-0.04, 4.57, 41.82], [-2.42, 3.19, 41.82], [-2.42, 0.45, 41.82], [-0.04, 1.82, 41.82], [-3.22, -0.93, 40.76], [-1.63, 1.82, 39.7], [-4.01, 0.45, 39.7], [-4.01, 3.19, 39.7], [-1.63, 4.57, 39.7], [-0.04, 4.57, 38.63], [-3.22, -0.93, 37.57], [-0.83, 0.45, 37.57], [-0.83, 3.19, 37.57], [-3.22, 1.82, 37.57], [-1.63, 1.82, 36.51], [-0.05, 4.57, 35.49], [-2.43, 3.2, 35.5], [-2.44, 0.43, 35.51], [-0.03, 1.81, 35.49], [-3.2, -0.93, 34.45], [-1.59, 1.81, 33.48], [-4.0, 0.47, 33.44], [-3.98, 3.18, 33.4], [-1.6, 4.57, 33.38], [-0.01, 4.56, 32.28], [-3.02, -0.96, 31.37], [-0.71, 0.61, 31.35], [-0.65, 2.95, 31.4], [-3.02, 1.79, 31.52]], "largest_force_eV_per_A": 0.067}, "run_times": ["structure search with the learned potential PET-MAD and D3 (66 atoms): 117 s on 16 vCPUs (AMD EPYC).", "r²SCAN+rVV10 potentials and edges of a bulk crystal in our DFT code (6 atoms): 5 s on 16 vCPUs (Intel Xeon).", "HSE06 band edges of a bulk crystal in our DFT code (6 atoms): 6 s on 16 vCPUs (AMD EPYC).", "r²SCAN+rVV10 relaxation of a slab in our DFT code, 3 runs (30 to 66 atoms): 31 to 2,331 s each on 16 vCPUs (AMD EPYC, Intel Xeon).", "r²SCAN+rVV10 single point of a slab in our DFT code (66 atoms): 595 s on 60 vCPUs (AMD EPYC).", "r²SCAN+rVV10 single point of a slab in our DFT code, 2 runs (30 to 36 atoms): 73 to 448 s each on 16 vCPUs (AMD EPYC, Intel Xeon)."]}